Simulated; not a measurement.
{"formula": "Zr3Ti2Pt3", "space_group": "P6_3/mcm", "property": "magnetic ground state among collinear orders", "method": {"name": "r²SCAN", "program": "dft", "known_error": "On metals with no moment on V to Ni or in an f shell in our tests, it told rightly whether a magnet has a net moment or is an antiferromagnet in 4 of 7, gave moments to 7 of 18 that have no magnetic order, and made weak magnets' moments several times too large. Its competing phases and elements may have used any of our builds. Put on one zero, their energies agreed within 0.13 meV per atom in nine of ten, but about one magnetic run in fifty ended in another state."}, "notes": ["The moments are spins alone, and a site's is that within a sphere whose radius is about 0.4 of its atom's shortest bond.", "The values with spin–orbit coupling rest on a further run, with no atom moved and the spins started along c. All the others leave it out."], "caution": "Some of these results are doubtful; see the notes after them.", "structure": {"cell": {"a": 8.109, "c": 5.175}, "sites": [["Zr", "6g", 0.2513, 0, 0.25], ["Ti", "4d", "1/3", "2/3", 0], ["Pt", "6g", 0.5953, 0, 0.25]], "relaxed_in": "r²SCAN", "starting_structure": "a guess, made by putting other elements into another crystal's structure, and relaxing or resizing it with learned potentials"}, "values": {"magnetic_order": "antiferromagnetic", "kind_of_order_is_decided_in_this_method": true, "net_moment_μB_per_formula_unit": 0.0, "site_moments_μB": {"Ti": [0.36, -0.36]}, "with_spin_orbit": {"sizes_of_spin_moments_μB": {"Ti": 0.34}}, "without_it_on_the_same_k_points": {"sizes_of_spin_moments_μB": {"Ti": 0.36}}, "list_of_orders": [{"order": "the ground state's order (spins opposed in half of the Ti–Ti pairs at 2.58 Å)", "energy_meV_per_magnetic_atom": -11.1}, {"order": "no moments", "energy_meV_per_magnetic_atom": 0}, {"order": "parallel spins", "energy_meV_per_magnetic_atom": 11.1}]}, "ground_state": {"method": "r²SCAN", "program": "dft", "energy_above_hull_meV_per_atom": 0}, "notes_on_the_results": {"notes": ["By their coarse meshes of k-points, the list's energies can be several meV off.", "Spins are opposed in half of the Ti–Ti pairs at 2.59 Å. DFT often gives a metal weak moments that the real one lacks, so this one's may not be real.", "This is the lowest state found from ten collinear starts. The list's distances and energies, per Ti, are from rougher runs with fewer k-points, on the structure relaxed from parallel spins. With the two compared states relaxed and with the full k-points, this state lies 14.3 meV per Ti below the state without moments.", "In its magnetic order, a distortion shifts atoms by up to 0.01 Å, which is averaged out in the structure that is given."]}}